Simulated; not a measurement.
{"series": "Clusters of 2 atoms on bare MgO(100)", "what_changes": "the metal", "about": "These values are gathered from the members' own records, and the series may have further members that aren't given here. A pair of members is compared in the methods that have both. The methods disagree on it if two put it in opposite orders, each by more than any stated margin, and it's otherwise too close to tell if one is within that margin. Signs are counted likewise. A percentage is null where the mean size is within the margin. Agreement between methods doesn't show that they're right.", "quantities": [{"quantity": "heaped less flat, for the whole cluster (positive if flat is lower), in eV", "methods_and_checks": ["Slab DFT in our DFT code, on the lowest flat and heaped clusters that a search with learned potentials and DFT found. Each semilocal method relaxed those, and any hybrid's or VASP's values are single points. A positive binding is a gain. One that breaks or much stretches a bond of the slab counts as reacted, and is used only where no other was found, or where most clusters react. A cluster is heaped if an atom sits on top of others, or stands over 1.2 Å above one and clearly further from the slab, so an upright one counts. Any other is called flat, and can be tilted, puckered or even three-dimensional. Either may be a saddle. This method missed our own marks against measurements. In r²SCAN+rVV10, dimers' binding on metals had a median error of 47% (0.09 eV; always guessing the measured median gives 34%), too strong in 6 of 14, with the right sign in 10 of 11 changes over 0.1 eV. Lone atoms' binding, nearly all on metals, had a median error of 26% (0.53 eV; always guessing the measured median gives 15%), too strong in 21 of 26, with the right sign in 48 of 62 changes over 0.1 eV. Whether the flat cluster of six is the lower gave the observed wetting in 50 of 59 pairs, and wrongly said 'wets' in 9 and 'does not wet' in 0, while guessing that metals alone are wetted gets 50. No nitride, silica or passivated face was among these. The search can miss a form's lowest cluster, and the slab, its mesh or a sheet's cell can be too small. A search of twice the effort from another seed, on 25 random pairs whose surface mostly stays intact, ended over 0.1 eV lower for 8 of 129 structures and as much higher for 1 (by at most 1.2 eV, or 11% of that one's binding against free atoms). It found 6 forms that the first hadn't, and missed 3. With a denser mesh (and a metal one layer thicker) or a wider sheet, the binding per atom of 12 clusters of four against free atoms moved by at most 0.09 eV (2%). Heaped less flat moved by at most 0.11 eV (10% of its mean size), but for one case whose new search missed the lowest heap, by 2.0 eV."], "members": [{"member": "Ag", "r²SCAN+rVV10": -0.11, "PBEsol": -0.2, "rev-vdW-DF2": -0.18}, {"member": "Co", "r²SCAN+rVV10": 0.26, "PBEsol": 0.43, "rev-vdW-DF2": 0.25, "HSE06+D3(BJ)": 0.07}, {"member": "Cu", "r²SCAN+rVV10": -0.16, "PBEsol": -0.2, "rev-vdW-DF2": -0.32, "HSE06+D3(BJ)": -0.22}, {"member": "Fe", "r²SCAN+rVV10": 0.53, "PBEsol": 0.66, "rev-vdW-DF2": 0.44, "HSE06+D3(BJ)": 0.3}, {"member": "Ir", "r²SCAN+rVV10": 0.11, "PBEsol": 0.05, "rev-vdW-DF2": -0.14, "HSE06+D3(BJ)": 0.16}, {"member": "Nb", "note": "Its own record lists doubts.", "r²SCAN+rVV10": 1.58, "HSE06+D3(BJ)": 1.7}, {"member": "Ni", "note": "Its own record lists doubts.", "r²SCAN+rVV10": 0.5, "PBEsol": 0.44, "rev-vdW-DF2": 0.25, "HSE06+D3(BJ)": 0.53}, {"member": "Pt", "note": "Its own record lists doubts.", "r²SCAN+rVV10": -0.01, "PBEsol": -0.1, "rev-vdW-DF2": -0.19, "HSE06+D3(BJ)": 0.28}, {"member": "Rh", "r²SCAN+rVV10": 0.52, "PBEsol": 0.49, "rev-vdW-DF2": 0.35, "HSE06+D3(BJ)": 0.51}, {"member": "Ru", "r²SCAN+rVV10": 1.05, "PBEsol": 0.75, "rev-vdW-DF2": 0.63, "HSE06+D3(BJ)": 1.16}]}, {"quantity": "binding per atom, against lone adatoms, in eV", "methods_and_checks": ["Slab DFT in our DFT code, on the lowest flat and heaped clusters that a search with learned potentials and DFT found. Each semilocal method relaxed those, and any hybrid's or VASP's values are single points. A positive binding is a gain. One that breaks or much stretches a bond of the slab counts as reacted, and is used only where no other was found, or where most clusters react. A cluster is heaped if an atom sits on top of others, or stands over 1.2 Å above one and clearly further from the slab, so an upright one counts. Any other is called flat, and can be tilted, puckered or even three-dimensional. Either may be a saddle. This method missed our own marks against measurements. In r²SCAN+rVV10, dimers' binding on metals had a median error of 47% (0.09 eV; always guessing the measured median gives 34%), too strong in 6 of 14, with the right sign in 10 of 11 changes over 0.1 eV. Lone atoms' binding, nearly all on metals, had a median error of 26% (0.53 eV; always guessing the measured median gives 15%), too strong in 21 of 26, with the right sign in 48 of 62 changes over 0.1 eV. Whether the flat cluster of six is the lower gave the observed wetting in 50 of 59 pairs, and wrongly said 'wets' in 9 and 'does not wet' in 0, while guessing that metals alone are wetted gets 50. No nitride, silica or passivated face was among these. The search can miss a form's lowest cluster, and the slab, its mesh or a sheet's cell can be too small. A search of twice the effort from another seed, on 25 random pairs whose surface mostly stays intact, ended over 0.1 eV lower for 8 of 129 structures and as much higher for 1 (by at most 1.2 eV, or 11% of that one's binding against free atoms). It found 6 forms that the first hadn't, and missed 3. With a denser mesh (and a metal one layer thicker) or a wider sheet, the binding per atom of 12 clusters of four against free atoms moved by at most 0.09 eV (2%). Heaped less flat moved by at most 0.11 eV (10% of its mean size), but for one case whose new search missed the lowest heap, by 2.0 eV."], "members": [{"member": "Ag", "r²SCAN+rVV10": 0.7, "PBEsol": 0.83, "rev-vdW-DF2": 0.77, "HSE06+D3(BJ)": 0.67}, {"member": "Al", "r²SCAN+rVV10": 0.66, "PBEsol": 0.69, "rev-vdW-DF2": 0.6, "HSE06+D3(BJ)": 0.66}, {"member": "Au", "r²SCAN+rVV10": 0.88, "PBEsol": 1.03, "rev-vdW-DF2": 0.95, "HSE06+D3(BJ)": 0.89}, {"member": "Bi", "r²SCAN+rVV10": 1.05, "PBEsol": 1.24, "rev-vdW-DF2": 1.22, "HSE06+D3(BJ)": 1.02}, {"member": "Co", "r²SCAN+rVV10": 0.46, "PBEsol": 1.12, "rev-vdW-DF2": 0.94, "HSE06+D3(BJ)": 0.25}, {"member": "Cu", "r²SCAN+rVV10": 0.67, "PBEsol": 0.81, "rev-vdW-DF2": 0.8, "HSE06+D3(BJ)": 0.69}, {"member": "Fe", "r²SCAN+rVV10": 0.25, "PBEsol": 0.9, "rev-vdW-DF2": 0.72, "HSE06+D3(BJ)": -0.09}, {"member": "In", "r²SCAN+rVV10": 0.63, "PBEsol": 0.67, "rev-vdW-DF2": 0.59, "HSE06+D3(BJ)": 0.61}, {"member": "Ir", "r²SCAN+rVV10": 1.24, "PBEsol": 1.41, "rev-vdW-DF2": 1.3, "HSE06+D3(BJ)": 1.04}, {"member": "Mg", "r²SCAN+rVV10": 0.03, "PBEsol": 0.05, "rev-vdW-DF2": 0.0, "HSE06+D3(BJ)": 0.02}, {"member": "Mn", "r²SCAN+rVV10": 0.34, "PBEsol": 0.4, "rev-vdW-DF2": 0.29, "HSE06+D3(BJ)": 0.15}, {"member": "Mo", "r²SCAN+rVV10": 1.44, "PBEsol": 2.41, "rev-vdW-DF2": 2.27, "HSE06+D3(BJ)": 1.36}, {"member": "Nb", "note": "Its own record lists doubts.", "r²SCAN+rVV10": 1.54, "PBEsol": 2.29, "rev-vdW-DF2": 2.17, "HSE06+D3(BJ)": 1.51}, {"member": "Ni", "note": "Its own record lists doubts.", "r²SCAN+rVV10": 0.81, "PBEsol": 0.64, "rev-vdW-DF2": 0.57, "HSE06+D3(BJ)": 0.72}, {"member": "Pt", "note": "Its own record lists doubts.", "r²SCAN+rVV10": 0.42, "PBEsol": 0.44, "rev-vdW-DF2": 0.41, "HSE06+D3(BJ)": 0.31}, {"member": "Re", "r²SCAN+rVV10": 1.68, "PBEsol": 2.18, "rev-vdW-DF2": 2.03, "HSE06+D3(BJ)": 1.52}, {"member": "Rh", "r²SCAN+rVV10": 0.89, "PBEsol": 1.02, "rev-vdW-DF2": 0.93, "HSE06+D3(BJ)": 0.64}, {"member": "Ru", "r²SCAN+rVV10": 1.29, "PBEsol": 1.56, "rev-vdW-DF2": 1.43, "HSE06+D3(BJ)": 1.06}, {"member": "Sb", "note": "Its flat form's atoms differ in height by 0.9 Å, so that form isn't a level layer.", "r²SCAN+rVV10": 1.1, "PBEsol": 1.26, "rev-vdW-DF2": 1.23, "HSE06+D3(BJ)": 1.07}, {"member": "Sn", "note": "Its own record lists doubts.", "r²SCAN+rVV10": 0.83, "PBEsol": 1.03, "rev-vdW-DF2": 0.95, "HSE06+D3(BJ)": 0.87}, {"member": "Ta", "r²SCAN+rVV10": 1.89, "PBEsol": 2.26, "rev-vdW-DF2": 2.06, "HSE06+D3(BJ)": 1.74}, {"member": "Ti", "r²SCAN+rVV10": 0.63, "PBEsol": 1.04, "rev-vdW-DF2": 0.88, "HSE06+D3(BJ)": 0.3}, {"member": "W", "r²SCAN+rVV10": 1.82, "PBEsol": 2.33, "rev-vdW-DF2": 2.11, "HSE06+D3(BJ)": 1.5}, {"member": "Zn", "r²SCAN+rVV10": 0.05, "PBEsol": 0.07, "rev-vdW-DF2": 0.02}]}, {"quantity": "energy per atom over the bulk metal, in eV", "methods_and_checks": ["Slab DFT in our DFT code, on the lowest flat and heaped clusters that a search with learned potentials and DFT found. Each semilocal method relaxed those, and any hybrid's or VASP's values are single points. A positive binding is a gain. One that breaks or much stretches a bond of the slab counts as reacted, and is used only where no other was found, or where most clusters react. A cluster is heaped if an atom sits on top of others, or stands over 1.2 Å above one and clearly further from the slab, so an upright one counts. Any other is called flat, and can be tilted, puckered or even three-dimensional. Either may be a saddle. This method missed our own marks against measurements. In r²SCAN+rVV10, dimers' binding on metals had a median error of 47% (0.09 eV; always guessing the measured median gives 34%), too strong in 6 of 14, with the right sign in 10 of 11 changes over 0.1 eV. Lone atoms' binding, nearly all on metals, had a median error of 26% (0.53 eV; always guessing the measured median gives 15%), too strong in 21 of 26, with the right sign in 48 of 62 changes over 0.1 eV. Whether the flat cluster of six is the lower gave the observed wetting in 50 of 59 pairs, and wrongly said 'wets' in 9 and 'does not wet' in 0, while guessing that metals alone are wetted gets 50. No nitride, silica or passivated face was among these. The search can miss a form's lowest cluster, and the slab, its mesh or a sheet's cell can be too small. A search of twice the effort from another seed, on 25 random pairs whose surface mostly stays intact, ended over 0.1 eV lower for 8 of 129 structures and as much higher for 1 (by at most 1.2 eV, or 11% of that one's binding against free atoms). It found 6 forms that the first hadn't, and missed 3. With a denser mesh (and a metal one layer thicker) or a wider sheet, the binding per atom of 12 clusters of four against free atoms moved by at most 0.09 eV (2%). Heaped less flat moved by at most 0.11 eV (10% of its mean size), but for one case whose new search missed the lowest heap, by 2.0 eV."], "members": [{"member": "Ag", "r²SCAN+rVV10": 1.71, "PBEsol": 1.63, "rev-vdW-DF2": 1.42}, {"member": "Al", "r²SCAN+rVV10": 1.61, "PBEsol": 1.71, "rev-vdW-DF2": 1.5}, {"member": "Au", "r²SCAN+rVV10": 1.6, "PBEsol": 1.53, "rev-vdW-DF2": 1.34}, {"member": "Co", "r²SCAN+rVV10": 2.84, "PBEsol": 3.15, "rev-vdW-DF2": 2.92}, {"member": "Cu", "r²SCAN+rVV10": 2.1, "PBEsol": 2.04, "rev-vdW-DF2": 1.75}, {"member": "Fe", "r²SCAN+rVV10": 2.93, "PBEsol": 3.09, "rev-vdW-DF2": 2.87}, {"member": "Ir", "r²SCAN+rVV10": 4.25, "PBEsol": 4.55, "rev-vdW-DF2": 4.23}, {"member": "Mg", "r²SCAN+rVV10": 1.24, "PBEsol": 1.2, "rev-vdW-DF2": 1.01}, {"member": "Mo", "r²SCAN+rVV10": 3.91, "PBEsol": 4.12, "rev-vdW-DF2": 3.89}, {"member": "Nb", "note": "Its own record lists doubts.", "r²SCAN+rVV10": 3.56, "PBEsol": 3.68, "rev-vdW-DF2": 3.52}, {"member": "Ni", "note": "Its own record lists doubts.", "r²SCAN+rVV10": 2.51, "PBEsol": 2.73, "rev-vdW-DF2": 2.5}, {"member": "Pt", "note": "Its own record lists doubts.", "r²SCAN+rVV10": 2.97, "PBEsol": 3.09, "rev-vdW-DF2": 2.84}, {"member": "Re", "r²SCAN+rVV10": 5.13, "PBEsol": 5.37, "rev-vdW-DF2": 5.1}, {"member": "Rh", "r²SCAN+rVV10": 3.38, "PBEsol": 3.69, "rev-vdW-DF2": 3.47}, {"member": "Ru", "r²SCAN+rVV10": 4.05, "PBEsol": 4.53, "rev-vdW-DF2": 4.29}, {"member": "Ta", "r²SCAN+rVV10": 4.47, "PBEsol": 4.46, "rev-vdW-DF2": 4.29}, {"member": "Ti", "r²SCAN+rVV10": 2.72, "PBEsol": 2.85, "rev-vdW-DF2": 2.72}, {"member": "W", "r²SCAN+rVV10": 5.16, "PBEsol": 5.17, "rev-vdW-DF2": 4.95}, {"member": "Zn", "r²SCAN+rVV10": 1.34, "PBEsol": 1.32, "rev-vdW-DF2": 0.92}], "agreement": {"all methods": {"on_each_member's_sign": {"agree": 19, "disagree": 0}, "on_each_pair's_order": {"agree": 160, "disagree": 7, "too_close_to_tell": 4}}, "PBEsol against r²SCAN+rVV10": {"on_each_member's_sign": {"agree": 19, "disagree": 0}, "on_each_pair's_order": {"agree": 161, "disagree": 5, "too_close_to_tell": 5}, "mean_difference": 0.128, "mean_absolute_difference_as_percent_of_the_mean_size": 5.2, "mean_absolute_difference_in_changes_between_members_as_percent_of_their_mean_size": 12.5}, "rev-vdW-DF2 against r²SCAN+rVV10": {"on_each_member's_sign": {"agree": 19, "disagree": 0}, "on_each_pair's_order": {"agree": 162, "disagree": 5, "too_close_to_tell": 4}, "mean_difference": -0.103, "mean_absolute_difference_as_percent_of_the_mean_size": 4.8, "mean_absolute_difference_in_changes_between_members_as_percent_of_their_mean_size": 13.0}}}]}